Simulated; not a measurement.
{"property": "binding of a point defect to a dislocation", "host": "Ta", "host_structure": "bcc", "dislocation": "⟨100⟩ edge dislocation", "burgers_vector": "⟨100⟩, 3.28 Å long", "line": "⟨011⟩", "glide_plane": "{011}", "defect": "interstitial F", "series": ["Interstitials at the ⟨100⟩ edge dislocation in Ta, by defect", "Interstitial F at the dislocations of Ta, by dislocation", "Interstitial F at the ⟨100⟩ edge dislocation in bcc elements, by host"], "definition": "The defect's energy in the perfect crystal less that at its best place found at the core, each over the same cell without it, so that a positive value means attraction. The defect is defined by the atoms added and removed, and may take any shape.", "cell": "A periodic cell of 408 atoms, 9.3 Å long along the line, has two straight dislocations of opposite sign. Each lies 19 Å from the nearest other, and the cell was strained to cancel its mean normal stresses across the line, which leaves shear stresses of up to 0.1 GPa. One dislocation takes the defect.", "method": "Plane-wave PAW DFT in our DFT code, at 0 K, with no vibrations or spin–orbit coupling. Every run has a cutoff of 330 eV (the middle of its fade, and below the program's default for many elements), with our DFT code's larger frozen core for Ta, and Gaussian smearing of 0.25 eV. PBEsol relaxed the structures, at its own lattice. The values in r²SCAN and RPBE are single points on those, scaled to each one's own volume. Each supercell's energy follows our DFT code's search for lower electronic states, magnetic ones included. The reference is a perfect supercell of 252 atoms with the same length along the line. Forces are under 0.02 eV/Å, with the atoms over 11 Å across the line from the defect held, on a 1×1×2 k-mesh that is shifted by a quarter step. Half-shifted meshes of 2×2×7 and 3×3×7 in the two cells, run from the same moments with no new search, change PBEsol's binding by +0.03 eV, which is added to each method's value. They also decide between places within 0.08 eV.", "search": "At the core the learned potential PET-MAD made 88 relaxations, from unlike hollows and other places and from random leaps. DFT relaxed 2 structures: the lowest of those. The perfect crystal was searched likewise, with 2 in DFT.", "known_errors": "This kind of calculation narrowly missed its check against measurements. r²SCAN gave 9 of 13 bindings within a factor of 1.5 (median error 18%), while H in Al, N in Fe, O in Ta and Ag in Al were 36 to 70% too weak. Differences between like cases had 13 of 16 signs right, but a median error of 53%, where 50% was allowed. That covers only the hosts Al, Fe, Ni, Cu, Ag, Ta and W. In a test with embedded-atom potentials, this cell bound a vacancy 25% more strongly in W and 1% more strongly in Fe than a cell over twice as wide. In 5 DFT repeats, a line at least half as long again changed the binding by 0.015 eV (3%) on average. In 11 random cases, a search twice as wide and from another seed changed none by over 0.03 eV (3%). On nine bindings in Al, Cu, Mo and W, eight of them in smaller cells, r²SCAN in VASP differed by 0.012 eV (2%) on average, and by at most 0.035 eV (9%). On 27 in Al, Nb and Ta it differed by 0.029 eV (4%) on average, and most for Fe, whose moments differed too: by 0.12 eV (14%) in Ta, and by 0.23 eV in Nb, where our DFT code found no binding. In 58 tests of r²SCAN, PBEsol and RPBE on small cells, these settings gave forces within 0.5% of those at 600 eV with the default cores.", "binding_energy_eV": {"PBEsol": 1.79, "r²SCAN": 1.66, "RPBE": 1.74}, "agreement": "All find attraction. They span 0.13 eV, or 8% of their mean size.", "by_place": {"about": "PBEsol's binding at each unlike place that it relaxed, on the relaxations' mesh, plus the finer meshes' change of the best place's binding. So the other rows can be 0.1 eV off.", "columns": ["x from the core's middle (Å)", "y", "the clean site's volume (% over the crystal's)", "nearest atoms", "binding (eV)"], "rows": [[-0.4, 2.1, 9.8, "4 Ta at 2.14–2.21 Å", 1.79], [0.4, 1.5, 12.6, "3 Ta at 2.16–2.31 Å", 1.6]]}, "structures_in_PBEsol": {"about": "Of the main states. Atoms are given in Å from the guest, with z along the line, and at the core y normal to {011}. The crystal's nearest neighbours are 2.84 Å apart. An interstitial's clean site is the six nearest atoms of the clean cell. A Löwdin charge depends on its basis, and suits only a comparison of the two places.", "clean_core": {"atoms_unlike_the_crystal's_by_common_neighbour_analysis_in_4.64_ang_of_line": {"other": 10}}, "at_the_core": {"ang_from_the_core's_middle": 2.2, "side": "away from the extra half-plane (stretched)", "clean_site's_Voronoi_volume_percent_over_the_crystal's": 9.8, "nearest_atoms": "4 Ta at 2.14–2.21 Å", "host_atoms_that_moved_over_0.3_bonds": 0, "Lowdin_charge_e": -0.32, "moment_added_to_the_cell_muB": 0.0, "atoms": ["F 0.00 0.00 0.00", "Ta -1.60 -0.49 1.34", "Ta 1.56 -0.61 -1.36", "Ta 1.01 1.55 1.21", "Ta -0.99 1.57 -1.21", "Ta -0.64 -3.08 1.17", "Ta 0.73 -3.19 -1.15", "Ta 3.25 -0.43 1.16", "Ta -3.28 -0.33 -1.14", "Ta 2.87 1.72 -1.19", "Ta -2.91 1.81 1.19", "Ta -2.10 -2.80 -1.14", "Ta -1.41 -0.46 -3.44", "Ta 1.30 -0.58 3.48", "Ta 2.18 -2.92 1.15", "Ta 0.91 1.48 -3.47", "Ta -0.88 1.49 3.48", "Ta 0.86 3.76 -1.16", "Ta -0.83 3.77 1.16"]}, "in_the_perfect_crystal": {"nearest_atoms": "6 Ta at 2.06–2.39 Å", "host_atoms_that_moved_over_0.3_bonds": 0, "Lowdin_charge_e": -0.29, "moment_added_to_the_cell_muB": 0.0, "atoms": ["F 0.00 0.00 0.00", "Ta 0.00 -1.46 1.45", "Ta 0.00 1.46 -1.45", "Ta 1.69 -1.20 -1.18", "Ta -1.69 1.20 1.18", "Ta 1.69 1.20 1.18", "Ta -1.69 -1.20 -1.18", "Ta 0.00 1.16 3.45", "Ta 0.00 -1.16 -3.46", "Ta 0.00 3.50 1.13", "Ta 0.00 -3.50 -1.13", "Ta 3.28 1.17 -1.17", "Ta 3.28 -1.17 1.18", "Ta -3.29 -1.17 1.17", "Ta -3.29 1.17 -1.18", "Ta -1.68 -1.18 3.54", "Ta 1.67 1.18 -3.55", "Ta 1.68 -1.19 3.55", "Ta -1.68 1.18 -3.55", "Ta 1.68 3.56 -1.19", "Ta -1.68 -3.56 1.19", "Ta 1.68 -3.56 1.20", "Ta -1.68 3.56 -1.20"]}}, "run_times": ["PBEsol relaxation of the host alone in the dipole's cell, with a search for lower electronic states, in our DFT code (408 atoms): 94 s on one H100.", "a search of a defect's sites and shapes, with the learned potential PET-MAD, 2 runs (252 to 408 atoms): 246 to 392 s each on 16 vCPUs (AMD EPYC).", "PBEsol relaxation of the defect in the dipole's cell, with a search for lower electronic states, in our DFT code, 2 runs (409 atoms): 85 to 95 s each on one H100.", "PBEsol single point of the host alone in the dipole's cell, on a finer mesh, in our DFT code (408 atoms): 31 s on one H100.", "PBEsol single point of the defect in the dipole's cell, on a finer mesh, in our DFT code (409 atoms): 31 s on one H100.", "r²SCAN single point of the defect in the dipole's cell, with a search for lower electronic states, in our DFT code (409 atoms): 125 s on one H100.", "r²SCAN single point of the host alone in the dipole's cell, with a search for lower electronic states, in our DFT code (408 atoms): 131 s on one H100.", "RPBE single point of the defect in the dipole's cell, with a search for lower electronic states, in our DFT code (409 atoms): 66 s on one H100.", "RPBE single point of the host alone in the dipole's cell, with a search for lower electronic states, in our DFT code (408 atoms): 87 s on one H100.", "PBEsol relaxation of the host alone in the perfect supercell, with a search for lower electronic states, in our DFT code (252 atoms): 33 s on one H100.", "PBEsol relaxation of the defect in the perfect supercell, with a search for lower electronic states, in our DFT code, 2 runs (253 atoms): 36 to 39 s each on one H100.", "PBEsol single point of the host alone in the perfect supercell, on a finer mesh, in our DFT code (252 atoms): 27 s on one H100.", "PBEsol single point of the defect in the perfect supercell, on a finer mesh, in our DFT code (253 atoms): 27 s on one H100.", "r²SCAN single point of the defect in the perfect supercell, with a search for lower electronic states, in our DFT code (253 atoms): 54 s on one H100.", "r²SCAN single point of the host alone in the perfect supercell, with a search for lower electronic states, in our DFT code (252 atoms): 57 s on one H100.", "RPBE single point of the defect in the perfect supercell, with a search for lower electronic states, in our DFT code (253 atoms): 31 s on one H100.", "RPBE single point of the host alone in the perfect supercell, with a search for lower electronic states, in our DFT code (252 atoms): 38 s on one H100."]}